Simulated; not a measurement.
{"formula": "Ba5GaRh2O11", "space_group": "Pnma", "property": "magnetic ground state among collinear orders", "method": {"name": "r²SCAN", "program": "dft", "known_error": "On insulators without a U in our tests, it told rightly whether a magnet has a net moment or is an antiferromagnet in 124 of 135, missed measured ordered moments by 0.4 μB on average, and gave an order to 9 of 22 that really have none. Its competing phases and elements may have used any of our builds. Put on one zero, their energies agreed within 0.13 meV per atom in nine of ten, but about one magnetic run in fifty ended in another state."}, "notes": ["The moments are spins alone, and a site's is that within a sphere whose radius is about 0.4 of its atom's shortest bond. That holds only a third to three quarters of a 4d or 5d ion's spin.", "A label such as Rh1 counts that element's sites, in the structure's order."], "caution": "Some of these results are doubtful; see the notes after them.", "structure": {"cell": {"a": 18.891, "b": 5.808, "c": 11.094}, "sites": [["Ba", "4c", 0.0273, 0.25, 0.1053], ["Ba", "4c", 0.0681, 0.25, 0.4724], ["Ba", "4c", 0.2474, 0.25, 0.8731], ["Ba", "4c", 0.3295, 0.25, 0.5509], ["Ba", "4c", 0.3637, 0.25, 0.1944], ["Ga", "4c", 0.1904, 0.25, 0.2418], ["Rh", "4c", 0.0666, 0.25, 0.7931], ["Rh", "4c", 0.4372, 0.25, 0.7986], ["O", "4c", 0.1494, 0.25, 0.6907], ["O", "4c", 0.2323, 0.25, 0.0949], ["O", "4c", 0.2521, 0.25, 0.366], ["O", "4c", 0.4108, 0.25, 0.9651], ["O", "4c", 0.4709, 0.25, 0.6251], ["O", "8d", 0.0148, 0.0209, 0.6812], ["O", "8d", 0.1004, 0.0169, 0.9008], ["O", "8d", 0.1349, 0.5088, 0.2553]], "relaxed_in": "r²SCAN", "starting_structure": "a guess, made by putting other elements into another crystal's structure, and relaxing or resizing it with learned potentials"}, "values": {"magnetic_order": "ferromagnetic", "kind_of_order_is_decided_in_this_method": false, "net_moment_μB_per_formula_unit": 3.0, "magnetisation_T": 0.11, "site_moments_μB": {"Rh1": 0.82, "Rh2": 0.6, "O1": 0.19, "O4": 0.21, "O5": 0.12, "O6": 0.08, "O7": 0.16}, "list_of_orders": [{"order": "spins opposed in none of the Rh1–Rh2 pairs at 2.65 Å, all of the Rh1–Rh1 pairs at 5.81 Å, half of the Rh2–Rh2 pairs at 5.83 Å, half of the Rh1–Rh1 pairs at 5.99 Å and none of the Rh1–Rh2 pairs at 7.00 Å", "energy_meV_per_magnetic_atom": -0.4}, {"order": "spins opposed in none of the Rh1–Rh2 pairs at 2.65 Å, all of the Rh1–Rh1 pairs at 5.81 Å, half of the Rh2–Rh2 pairs at 5.83 Å, half of the Rh1–Rh1 pairs at 5.99 Å and all of the Rh1–Rh2 pairs at 7.00 Å", "energy_meV_per_magnetic_atom": -0.3}, {"order": "spins opposed in none of the Rh1–Rh2 pairs at 2.65 Å, none of the Rh1–Rh1 pairs at 5.81 Å, none of the Rh2–Rh2 pairs at 5.83 Å, all of the Rh1–Rh1 pairs at 5.99 Å and half of the Rh1–Rh2 pairs at 7.00 Å", "energy_meV_per_magnetic_atom": -0.2}, {"order": "parallel spins", "energy_meV_per_magnetic_atom": 0}, {"order": "spins opposed in all of the Rh1–Rh2 pairs at 2.65 Å, all of the Rh1–Rh1 pairs at 5.81 Å, half of the Rh2–Rh2 pairs at 5.83 Å, half of the Rh1–Rh1 pairs at 5.99 Å and all of the Rh1–Rh2 pairs at 7.00 Å (0.4 to 0.7 μB on Rh)", "energy_meV_per_magnetic_atom": 83}]}, "ground_state": {"method": "r²SCAN", "program": "dft", "energy_above_hull_meV_per_atom": 0}, "notes_on_the_results": {"notes": ["By their coarse meshes of k-points, the list's energies can be several meV off.", "The magnetic order is undecided, since the lowest states are too close to rank with confidence. One of them has opposed spins and no net moment, and the values are for another.", "No state is clearly lower than this one, of those found from 45 collinear starts. The list's distances and energies, per Rh, are from rougher runs with fewer k-points, on the structure relaxed from parallel spins. With the full k-points, and relaxed only where that promised a gain, the best other state lies 0.4 meV per Rh lower. That is so slight that parallel spins are shown by convention. The gap depends on the order: in r²SCAN and on the same k-points, another state, with opposed spins and no net moment, has a gap that is 0.10 eV wider. The list leaves out further states, from +0.1 up.", "Without a U, the gap in r²SCAN of a compound with moments on an open d shell can be several times too narrow.", "The ground state leaves out spin–orbit coupling, which is strong on Rh, and can change or remove the moments, and with them the order and any gap."]}}